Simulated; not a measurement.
{"material": "F-43m GaAs(100) on P4/nmm LiOH(001)", "family": "junctions of semiconductors and insulators", "design": {"substrate": "LiOH", "film": "GaAs", "fit": 1}, "method": "One abrupt interface between two stoichiometric slabs in vacuum, at 0 K, with the film strained to the substrate. Indices are on the axes of each space group's standard setting. Each crystal was relaxed beforehand in r²SCAN+rVV10 in VASP. The learned potential PET-MAD ranked its faces and endings, and with D3 chose the arrangement, and but for magnetic metals and some other magnets set the film's thinning and inner displacements and each slab's far face, which DFT holds as they are. r²SCAN+rVV10 in our DFT code (PAW, 480 eV, dipole correction) relaxed up to 6 Å on each side of the interface, and the same atoms of each slab alone, for up to three pairs of endings. The values are those of the pair with the highest work of separation less the cost of its two cuts, which is the potential's less what the bare slabs gain in DFT. Band edges are those of the unstrained bulk crystals in HSE06, plus any spin–orbit shift from r²SCAN in VASP, lined up by the atoms' potentials in each slab's middle, and followed to the interface along any field there.", "check_against_measurements": {"summary": "The valence offsets were compared with published measurements on 103 pairs, whatever face was measured, and the conduction offsets on 40, many of them derived from measured gaps. They were 0.91 and 0.93 eV off (root mean square). Half of the valence offsets were within 0.38 eV, but 19 missed by over 1 eV, and the worst by 3.9 eV. Sorted afterwards, those with a face that is said to be made neutral by a partly filled plane, or with a warning of a field, did no better than predicting no change, and those with a gap of over 6 eV were about 1.2 eV off. The work and the dipole are unchecked. About a fifth of the library was added after this comparison: most of its magnets, ordered alloys and semimetals, every crystal of over 24 atoms, and those with Pr, Nd or a noble gas.", "properties": {"valence offset": {"bar": "missed, with a mean error in a change of 0.92 eV, against a bar of 0.35 and 1.76 for predicting no change", "least_change_taken_as_resolved": "0.95 eV"}, "conduction offset": {"bar": "missed, with a mean error in a change of 0.70 eV, against a bar of 0.35 and 1.42 for predicting no change", "least_change_taken_as_resolved": "0.95 eV"}}}, "known_limit": "Our DFT code often warns that a k-mesh, which is shifted off Γ, lacks the crystal's symmetry. For 107 bulk crystals with that warning, the HSE06 gaps were within 0.1 eV of VASP's. Its effect on the slabs is untested.", "warnings": ["Nothing tests how far the two crystals would react in time, or whether this interface could be grown. Other faces, endings or oxygen contents can give very different values."], "caution": "Some of these results are doubtful; see the notes after them.", "substrate": {"formula": "LiOH", "space_group": "P4/nmm", "lattice_lengths_A": [3.505, 3.505, 4.086], "face": "(001)", "cells_in_the_ending": 1, "outer_planes_before_relaxing": "H, O at 1.0 Å, Li₂ at 1.8 Å, O at 2.6 Å", "on_the_relaxed_bare_face": "each element's outermost atom lies at a depth of 0.0 Å for H, 1.0 Å for O and 1.8 Å for Li", "hse06_gap_eV": 6.19, "r2scan_rvv10_gap_without_spin_orbit_coupling_eV": 4.93, "spin_orbit_coupling_included": false, "bare_ionisation_energy_eV": 6.0, "bare_electron_affinity_eV": -0.19}, "film": {"formula": "GaAs", "space_group": "F-43m", "lattice_lengths_A": [5.65, 5.65, 5.65], "face": "(100)", "cells_in_the_ending": 2, "outer_planes_before_relaxing": "Ga, As₂ at 1.4 Å, Ga₂ at 2.8 Å", "on_the_relaxed_bare_face": "each element's outermost atom lies at a depth of 0.0 Å for Ga and 0.1 Å for As", "note": "The lattice lengths are the unstrained crystal's, and the bare levels the strained film's.", "hse06_gap_eV": 1.31, "r2scan_rvv10_gap_without_spin_orbit_coupling_eV": 1.02, "spin_orbit_coupling_included": true, "bare_ionisation_energy_eV": 4.78, "bare_electron_affinity_eV": 3.47}, "fit": "4 cells of GaAs(100) on 5 of LiOH(001), with [01-1] along [120], in 61.4 Å² and 214 atoms; the film is strained by −1.9% and −1.9% in the plane and +1.8% along its normal", "values": {"valence_offset_eV": 4.01, "conduction_offset_eV": -0.87, "work_of_separation_J_per_m2": 0.37, "shortest_distance_across_A": 1.98, "interface_dipole_eV": 2.78, "alignment": "straddling (type I), with the lower conduction edge in GaAs and the higher valence edge in GaAs"}, "standard_errors": {}, "definitions": {"valence_offset_eV": "The film's valence edge less the substrate's.", "conduction_offset_eV": "The film's conduction edge less the substrate's.", "work_of_separation_J_per_m2": "The energy to part the interface into two relaxed slabs, with the film still strained.", "shortest_distance_across_A": "The shortest distance between an atom of the substrate and one of the film.", "interface_dipole_eV": "How far joining raises the film's levels against the substrate's, from where a common vacuum level puts them."}, "search": ["the learned potential PET-MAD, with D3's dispersion, relaxed 32 placings of 2 pairs of endings, and has a work of separation of 0.43 J/m² for this one", "LiOH ends, before relaxing and in one cell of its face, in H, O at 1.0 Å, Li₂ at 1.8 Å, O at 2.6 Å", "GaAs(100) is made neutral by a partly filled outer plane, and ends, before relaxing and in 2 cells of its face, in Ga, As₂ at 1.4 Å, Ga₂ at 2.8 Å"], "other_endings": ["in the same DFT with GaAs ending in As, Ga₂ at 1.4 Å, As₂ at 2.8 Å, which ranks 0.56 J/m² behind: valence offset +0.47 eV, conduction offset −4.41 eV, dipole +0.45 eV and work of separation 0.19 J/m², with a bare ionisation energy of 5.98 eV for GaAs and As–H nearest across (its joined cell's furthest atom, of As, moved 0.62 Å; less sure, for states deep in a bare slab's gap)"], "bonding": "shortest distance across 1.98 Å (Ga–O, the film's atom first); contacts within 1.17 times their covalent radii and 0.7 Å of both atoms' shortest: Ga–O 1.6 per nm² at 1.98 Å", "structure": {"cell_A": [[3.505, 7.009, 0.0], [-7.009, 3.505, 0.0], [0.0, 0.0, 56.0]], "symbols": "H O Li Li O H H O Li Li O H H O Li Li O H H O Li Li O H H O Li Li O H H O Li Li O H H O Li Li O H H O Li Li O H H O Li Li O H H O Li Li O H H O Li Li O H H O Li Li O H H O Li Li O H H O Li Li O H H O Li Li O H H O Li Li O H H O Li Li O H H O Li Li O H H O Li Li O H H O Li Li O H H O Li Li O H H O Li Li O H H O Li Li O H H O Li Li O H H O Li Li O H Ga As As Ga Ga As As Ga Ga As As Ga Ga As As Ga Ga As As Ga Ga As As Ga Ga As As Ga Ga As As Ga Ga As As Ga Ga As As Ga Ga As As Ga Ga As As Ga Ga As As Ga Ga As As Ga Ga As As Ga Ga As As Ga", "substrate_atoms": 150, "positions_from_the_learned_potential_A": [[-3.5, 5.25, 6.88], [-3.5, 5.25, 7.83], [-3.5, 3.5, 8.67], [-1.75, 5.25, 8.67], [-1.75, 3.5, 9.52], [-1.76, 3.49, 10.48], [-3.51, 5.25, 10.95], [-3.5, 5.26, 11.91], [-3.5, 3.5, 12.75], [-1.75, 5.26, 12.75], [-1.75, 3.5, 13.6], [-1.75, 3.5, 14.56], [-3.5, 5.26, 15.03], [-3.5, 5.26, 16.0], [-3.5, 3.5, 16.84], [-1.75, 5.26, 16.84], [-1.75, 3.5, 17.68], [-1.75, 3.5, 18.65], [-3.5, 5.26, 19.12], [-3.5, 5.26, 20.08], [-3.5, 3.5, 20.93], [-1.75, 5.26, 20.93], [-1.75, 3.5, 21.77], [-1.62, 3.53, 22.72], [-3.22, 5.76, 23.06], [-3.42, 5.43, 23.94], [-3.84, 3.58, 23.81], [-1.79, 5.37, 24.96], [-1.87, 3.61, 25.99], [-2.84, 3.52, 25.93], [-3.5, 8.75, 6.88], [-3.5, 8.76, 7.83], [-3.5, 7.01, 8.67], [-1.75, 8.76, 8.67], [-1.75, 7.01, 9.52], [-1.76, 7.0, 10.48], [-3.51, 8.76, 10.95], [-3.5, 8.76, 11.91], [-3.5, 7.01, 12.75], [-1.75, 8.76, 12.75], [-1.75, 7.01, 13.6], [-1.75, 7.01, 14.56], [-3.5, 8.76, 15.03], [-3.5, 8.76, 16.0], [-3.5, 7.01, 16.84], [-1.75, 8.76, 16.84], [-1.75, 7.01, 17.68], [-1.75, 7.01, 18.65], [-3.5, 8.76, 19.12], [-3.5, 8.76, 20.08], [-3.5, 7.01, 20.93], [-1.75, 8.76, 20.93], [-1.75, 7.01, 21.77], [-1.66, 7.1, 22.72], [-3.61, 8.62, 23.11], [-3.47, 8.83, 24.04], [-3.48, 7.11, 25.0], [-1.67, 8.78, 24.83], [-1.73, 7.12, 25.76], [-1.61, 7.03, 26.71], [-0.0, 1.74, 6.88], [0.0, 1.75, 7.83], [-3.5, 10.51, 8.67], [-5.26, 5.25, 8.67], [-5.25, 3.5, 9.52], [-5.27, 3.49, 10.48], [-0.01, 1.75, 10.95], [-0.0, 1.75, 11.91], [0.0, 0.0, 12.75], [-5.26, 5.26, 12.75], [-5.26, 3.5, 13.6], [-5.26, 3.5, 14.56], [-0.0, 1.75, 15.03], [-0.0, 1.75, 16.0], [0.0, 0.0, 16.84], [-5.26, 5.26, 16.84], [-5.26, 3.5, 17.68], [-5.26, 3.5, 18.65], [-0.0, 1.75, 19.12], [-0.0, 1.75, 20.08], [0.0, 0.0, 20.93], [-5.26, 5.26, 20.93], [-5.26, 3.5, 21.77], [-5.67, 3.32, 22.62], [-0.16, 1.87, 23.14], [-0.05, 1.87, 24.09], [-6.95, 3.57, 24.9], [-5.2, 5.37, 24.77], [-5.02, 3.58, 25.38], [-5.04, 3.65, 26.34], [-0.0, 5.25, 6.88], [0.0, 5.25, 7.83], [0.0, 3.5, 8.67], [1.75, 5.25, 8.67], [-5.25, 7.01, 9.52], [1.74, 3.49, 10.48], [-0.01, 5.25, 10.95], [-0.0, 5.26, 11.91], [-0.0, 3.5, 12.75], [1.75, 5.26, 12.75], [1.75, 3.5, 13.6], [1.75, 3.5, 14.56], [-0.0, 5.26, 15.03], [-0.0, 5.26, 16.0], [-0.0, 3.5, 16.84], [1.75, 5.26, 16.84], [1.75, 3.5, 17.68], [1.75, 3.5, 18.65], [-0.0, 5.26, 19.12], [-0.0, 5.26, 20.08], [-0.0, 3.5, 20.93], [1.75, 5.26, 20.93], [1.75, 3.5, 21.77], [-5.28, 6.95, 22.73], [-0.06, 5.3, 23.19], [-0.04, 5.29, 24.15], [0.01, 3.57, 24.94], [1.76, 5.31, 24.96], [1.72, 3.54, 25.68], [-5.12, 6.94, 26.62], [-0.0, 8.75, 6.88], [0.0, 8.76, 7.83], [0.0, 7.01, 8.67], [-1.75, 1.75, 8.67], [1.76, 7.01, 9.52], [1.74, 7.0, 10.48], [-0.01, 8.76, 10.95], [-0.0, 8.76, 11.91], [-0.0, 7.01, 12.75], [-1.75, 1.75, 12.75], [1.75, 7.01, 13.6], [1.75, 7.01, 14.56], [-0.0, 8.76, 15.03], [-0.0, 8.76, 16.0], [-0.0, 7.01, 16.84], [-1.75, 1.75, 16.84], [1.75, 7.01, 17.68], [1.75, 7.01, 18.65], [-0.0, 8.76, 19.12], [-0.0, 8.76, 20.08], [-0.0, 7.01, 20.93], [-1.75, 1.75, 20.93], [1.75, 7.01, 21.77], [1.82, 6.91, 22.72], [0.3, 8.4, 23.07], [0.08, 8.72, 23.95], [0.03, 7.03, 25.0], [-1.78, 1.76, 24.95], [1.82, 7.04, 25.73], [1.7, 7.09, 26.68], [-4.86, 5.24, 49.12], [0.11, 2.76, 49.02], [-2.82, 4.23, 49.02], [1.27, 4.37, 47.49], [-2.23, 6.12, 47.49], [-0.48, 5.25, 46.02], [-2.23, 1.73, 46.02], [0.4, 7.0, 44.59], [-1.35, 3.49, 44.59], [0.4, 2.61, 43.16], [-3.11, 4.37, 43.16], [1.27, 4.37, 41.72], [-2.23, 6.12, 41.72], [-0.48, 5.24, 40.28], [-2.23, 1.74, 40.28], [-4.86, 5.24, 38.84], [-1.35, 3.49, 38.84], [0.4, 2.61, 37.41], [-3.11, 4.37, 37.41], [1.27, 4.37, 35.97], [-2.23, 6.12, 35.97], [-0.48, 5.24, 34.53], [-2.23, 1.74, 34.53], [-4.85, 5.25, 33.08], [-1.35, 3.49, 33.11], [0.38, 2.62, 31.68], [-3.08, 4.37, 31.68], [-3.94, 2.63, 30.22], [-2.13, 6.06, 30.19], [-0.32, 5.46, 28.62], [-2.39, 1.49, 28.71], [-1.47, 3.51, 27.89], [0.4, 7.0, 49.12], [-1.64, 8.02, 49.02], [2.44, 5.98, 49.02], [-3.98, 2.61, 47.49], [-0.48, 0.86, 47.49], [-5.73, 3.5, 46.02], [-3.99, 6.99, 46.02], [-4.86, 5.24, 44.59], [-3.11, 8.75, 44.59], [-1.35, 7.87, 43.16], [2.15, 6.12, 43.16], [-3.98, 2.61, 41.72], [-0.48, 0.86, 41.72], [-5.73, 3.49, 40.28], [-3.98, 7.0, 40.28], [0.4, 7.0, 38.84], [-3.11, 8.75, 38.84], [-1.35, 7.87, 37.41], [2.15, 6.12, 37.41], [-3.98, 2.61, 35.97], [-0.48, 0.86, 35.97], [-5.73, 3.49, 34.53], [-3.98, 7.0, 34.53], [0.41, 6.99, 33.08], [-3.11, 8.74, 33.08], [-1.36, 7.87, 31.65], [2.16, 6.11, 31.64], [1.22, 4.36, 30.19], [-0.54, 0.93, 30.2], [-5.61, 3.79, 28.74], [-4.09, 6.69, 28.76], [-3.11, 8.75, 28.66]], "relaxed_positions_A": [[-3.5, 5.25, 6.88], [-3.5, 5.25, 7.83], [-3.5, 3.5, 8.67], [-1.75, 5.25, 8.67], [-1.75, 3.5, 9.52], [-1.76, 3.49, 10.48], [-3.51, 5.25, 10.95], [-3.5, 5.26, 11.91], [-3.5, 3.5, 12.75], [-1.75, 5.26, 12.75], [-1.75, 3.5, 13.6], [-1.75, 3.5, 14.56], [-3.5, 5.26, 15.03], [-3.5, 5.26, 16.0], [-3.5, 3.5, 16.84], [-1.75, 5.26, 16.84], [-1.75, 3.5, 17.68], [-1.75, 3.5, 18.65], [-3.5, 5.26, 19.12], [-3.5, 5.26, 20.08], [-3.5, 3.5, 20.93], [-1.75, 5.26, 20.93], [-1.75, 3.5, 21.77], [-1.64, 3.54, 22.72], [-3.19, 5.77, 23.09], [-3.42, 5.44, 23.96], [-3.83, 3.59, 23.89], [-1.8, 5.36, 25.02], [-1.86, 3.61, 26.03], [-2.82, 3.49, 25.99], [-3.5, 8.75, 6.88], [-3.5, 8.76, 7.83], [-3.5, 7.01, 8.67], [-1.75, 8.76, 8.67], [-1.75, 7.01, 9.52], [-1.76, 7.0, 10.48], [-3.51, 8.76, 10.95], [-3.5, 8.76, 11.91], [-3.5, 7.01, 12.75], [-1.75, 8.76, 12.75], [-1.75, 7.01, 13.6], [-1.75, 7.01, 14.56], [-3.5, 8.76, 15.03], [-3.5, 8.76, 16.0], [-3.5, 7.01, 16.84], [-1.75, 8.76, 16.84], [-1.75, 7.01, 17.68], [-1.75, 7.01, 18.65], [-3.5, 8.76, 19.12], [-3.5, 8.76, 20.08], [-3.5, 7.01, 20.93], [-1.75, 8.76, 20.93], [-1.75, 7.01, 21.77], [-1.63, 7.12, 22.72], [-3.59, 8.57, 23.12], [-3.46, 8.83, 24.04], [-3.48, 7.12, 25.04], [-1.66, 8.78, 24.87], [-1.73, 7.12, 25.79], [-1.6, 7.02, 26.74], [-0.0, 1.74, 6.88], [0.0, 1.75, 7.83], [-3.5, 10.51, 8.67], [-5.26, 5.25, 8.67], [-5.25, 3.5, 9.52], [-5.27, 3.49, 10.48], [-0.01, 1.75, 10.95], [0.0, 1.75, 11.91], [0.0, 0.0, 12.75], [-5.26, 5.26, 12.75], [-5.26, 3.5, 13.6], [-5.26, 3.5, 14.56], [0.0, 1.75, 15.03], [0.0, 1.75, 16.0], [0.0, 0.0, 16.84], [-5.26, 5.26, 16.84], [-5.26, 3.5, 17.68], [-5.26, 3.5, 18.65], [0.0, 1.75, 19.12], [0.0, 1.75, 20.08], [0.0, 0.0, 20.93], [-5.26, 5.26, 20.93], [-5.26, 3.5, 21.77], [-5.65, 3.33, 22.63], [-0.17, 1.89, 23.15], [-0.06, 1.88, 24.1], [-6.95, 3.57, 24.91], [-5.21, 5.39, 24.79], [-5.04, 3.58, 25.39], [-5.06, 3.66, 26.36], [-0.0, 5.25, 6.88], [0.0, 5.25, 7.83], [0.0, 3.5, 8.67], [1.75, 5.25, 8.67], [-5.25, 7.01, 9.52], [1.74, 3.49, 10.48], [-0.01, 5.25, 10.95], [0.0, 5.26, 11.91], [0.0, 3.5, 12.75], [1.75, 5.26, 12.75], [1.75, 3.5, 13.6], [1.75, 3.5, 14.56], [0.0, 5.26, 15.03], [0.0, 5.26, 16.0], [0.0, 3.5, 16.84], [1.75, 5.26, 16.84], [1.75, 3.5, 17.68], [1.75, 3.5, 18.65], [0.0, 5.26, 19.12], [0.0, 5.26, 20.08], [0.0, 3.5, 20.93], [1.75, 5.26, 20.93], [1.75, 3.5, 21.77], [-5.3, 6.94, 22.73], [-0.08, 5.3, 23.2], [-0.05, 5.29, 24.16], [-0.02, 3.58, 24.99], [1.77, 5.3, 24.97], [1.72, 3.55, 25.7], [-5.15, 6.98, 26.65], [-0.0, 8.75, 6.88], [0.0, 8.76, 7.83], [0.0, 7.01, 8.67], [-1.75, 1.75, 8.67], [1.76, 7.01, 9.52], [1.74, 7.0, 10.48], [-0.01, 8.76, 10.95], [0.0, 8.76, 11.91], [0.0, 7.01, 12.75], [-1.75, 1.75, 12.75], [1.75, 7.01, 13.6], [1.75, 7.01, 14.56], [0.0, 8.76, 15.03], [0.0, 8.76, 16.0], [0.0, 7.01, 16.84], [-1.75, 1.75, 16.84], [1.75, 7.01, 17.68], [1.75, 7.01, 18.65], [0.0, 8.76, 19.12], [0.0, 8.76, 20.08], [0.0, 7.01, 20.93], [-1.75, 1.75, 20.93], [1.75, 7.01, 21.77], [1.85, 6.89, 22.72], [0.34, 8.41, 23.1], [0.09, 8.73, 23.97], [0.04, 7.02, 25.03], [-1.77, 1.77, 25.01], [1.84, 7.03, 25.74], [1.72, 7.09, 26.69], [-4.85, 5.24, 49.17], [0.12, 2.75, 49.06], [-2.81, 4.22, 49.06], [1.28, 4.36, 47.53], [-2.22, 6.12, 47.53], [-0.47, 5.24, 46.06], [-2.23, 1.73, 46.06], [0.41, 6.99, 44.64], [-1.35, 3.49, 44.64], [0.41, 2.61, 43.2], [-3.1, 4.36, 43.2], [1.28, 4.36, 41.76], [-2.22, 6.11, 41.76], [-0.47, 5.24, 40.32], [-2.22, 1.73, 40.32], [-4.85, 5.24, 38.89], [-1.35, 3.49, 38.89], [0.41, 2.61, 37.45], [-3.1, 4.36, 37.45], [1.28, 4.36, 36.01], [-2.22, 6.11, 36.01], [-0.47, 5.24, 34.58], [-2.22, 1.73, 34.58], [-4.85, 5.24, 33.12], [-1.35, 3.49, 33.15], [0.38, 2.62, 31.71], [-3.08, 4.36, 31.71], [-3.95, 2.62, 30.25], [-2.14, 6.06, 30.23], [-0.31, 5.47, 28.65], [-2.39, 1.48, 28.72], [-1.45, 3.52, 27.97], [0.4, 6.99, 49.17], [-1.64, 8.01, 49.06], [2.44, 5.97, 49.06], [-3.98, 2.61, 47.53], [-0.47, 0.86, 47.53], [-5.73, 3.49, 46.06], [-3.98, 6.99, 46.06], [-4.85, 5.24, 44.64], [-3.1, 8.74, 44.64], [-1.35, 7.87, 43.2], [2.16, 6.11, 43.2], [-3.98, 2.61, 41.76], [-0.47, 0.86, 41.76], [-5.73, 3.49, 40.32], [-3.98, 6.99, 40.32], [0.41, 6.99, 38.89], [-3.1, 8.74, 38.89], [-1.35, 7.87, 37.45], [2.16, 6.11, 37.45], [-3.98, 2.61, 36.01], [-0.47, 0.86, 36.01], [-5.73, 3.49, 34.58], [-3.98, 6.99, 34.58], [0.41, 6.99, 33.12], [-3.1, 8.74, 33.13], [-1.35, 7.86, 31.69], [2.16, 6.11, 31.68], [1.23, 4.36, 30.24], [-0.54, 0.92, 30.24], [-5.6, 3.81, 28.76], [-4.1, 6.67, 28.78], [-3.11, 8.75, 28.61]], "largest_force_eV_per_A": 0.03}, "notes_on_the_results": {"warnings": ["GaAs's bare levels, and so the dipole, are those of its partly filled plane, and may be far from a real surface's. So may the line-up, where the crystals hardly bond.", "The joined cell has rearranged, moving an atom of H in LiOH by 1.4 Å and an atom of Ga in GaAs by 1.2 Å, and another search could end elsewhere."]}, "run_times": ["structure search with the learned potential PET-MAD and D3 (214 atoms): 986 s on 16 vCPUs (AMD EPYC).", "r²SCAN+rVV10 potentials and edges of a bulk crystal in our DFT code, 2 runs (2 to 6 atoms): 3 to 9 s each on 16 vCPUs (AMD EPYC, Intel Xeon).", "HSE06 band edges of a bulk crystal in our DFT code, 2 runs (2 to 6 atoms): 5 to 11 s each on 16 vCPUs (AMD EPYC, Intel Xeon).", "r²SCAN+rVV10 relaxation of a slab in our DFT code, 5 runs (64 to 214 atoms): 66 to 692 s each on 16 vCPUs (AMD EPYC, Intel Xeon).", "r²SCAN+rVV10 single point of a slab in our DFT code, 5 runs (64 to 214 atoms): 46 to 337 s each on 16 vCPUs (AMD EPYC)."]}